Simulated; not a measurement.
{"formula": "AlB12H12", "space_group": "P-1", "property": "effective masses", "method": {"name": "r²SCAN+rVV10 without spin–orbit coupling or phonons, as the bare bands' conductivity masses, averaged over each edge's carriers at 300 K", "program": "The DFT code and BoltzTraP2 26.3.1"}, "notes": ["A carrier's mass is the harmonic mean over directions.", "The distance to the next band is the least at one k-point, among the states within 0.1 eV of the edge.", "The moments are held in their order, which a real crystal may have lost at 300 K. Another order, even of nearly the same energy, can halve or double a heavy mass.", "The remaining notes are on the crystal's structure and ground state.", "r²SCAN+rVV10 can choose the wrong magnetic order, or give one to a crystal that really has none."], "caution": "Some of these results are doubtful; see the notes after them.", "values": {"electron_mass_mₑ": 6.8, "electron_masses_by_direction_mₑ": {"at 14° from [101]": 3.2, "at 20° from [10−1]": 11, "at 14° from the normal to the ac plane": 27}, "electron_density_of_states_mass_mₑ": 5.4, "effective_density_of_conduction_states_at_300_K_per_cm3": 3.2e+20, "distance_to_the_next_conduction_band_of_its_spin_eV": 0.0, "hole_mass_mₑ": 9.1, "hole_masses_by_direction_mₑ": {"at 13° from [101]": 4.7, "at 16° from [10−1]": 11, "at 6° from the normal to the ac plane": 46}, "hole_density_of_states_mass_mₑ": 7.7, "effective_density_of_valence_states_at_300_K_per_cm3": 5.3e+20, "distance_to_the_next_valence_band_of_its_spin_eV": 0.0}, "structure": {"cell": {"a": 6.556, "b": 6.985, "c": 10.776, "alpha": 88.06, "beta": 88.62, "gamma": 65.98}, "sites": [["Al", "2i", 0.2294, 0.0482, 0.2536], ["B", "2i", 0.0094, 0.6001, 0.1796], ["B", "2i", 0.0501, 0.0562, 0.6643], ["B", "2i", 0.0686, 0.8231, 0.196], ["B", "2i", 0.0673, 0.6655, 0.33], ["B", "2i", 0.1432, 0.1599, 0.9055], ["B", "2i", 0.1557, 0.4122, 0.6893], ["B", "2i", 0.1823, 0.9431, 0.8087], ["B", "2i", 0.191, 0.1975, 0.5913], ["B", "2i", 0.284, 0.3061, 0.835], ["B", "2i", 0.3415, 0.9551, 0.6758], ["B", "2i", 0.3979, 0.0276, 0.8258], ["B", "2i", 0.4036, 0.1787, 0.6932], ["H", "2i", 0.0355, 0.0344, 0.3966], ["H", "2i", 0.1233, 0.1461, 0.0149], ["H", "2i", 0.1555, 0.571, 0.6457], ["H", "2i", 0.1359, 0.4504, 0.1268], ["H", "2i", 0.1867, 0.7809, 0.8496], ["H", "2i", 0.2101, 0.21, 0.4815], ["H", "2i", 0.2342, 0.5634, 0.3841], ["H", "2i", 0.2436, 0.8229, 0.1522], ["H", "2i", 0.3735, 0.3892, 0.8947], ["H", "2i", 0.4248, 0.8158, 0.3521], ["H", "2i", 0.4355, 0.0828, 0.1173], ["H", "2i", 0.5341, 0.1992, 0.3737]], "relaxed_in": "r²SCAN+rVV10", "starting_structure": "a guess, made by putting other elements into another crystal's structure, and relaxing or resizing it with learned potentials"}, "ground_state": {"method": "r²SCAN+rVV10", "program": "dft", "energy_above_hull_meV_per_atom": 0, "magnetic_order": "antiferromagnetic", "kind_of_order_is_decided_in_this_method": false}, "notes_on_the_results": {"notes": ["The magnetic cell is twice as large as the crystal's primitive cell. That folds the bands, so the next band can be the same one, brought from another wavevector.", "The remaining notes are on the crystal's structure and ground state.", "Started from a learned potential's guess instead, DFT relaxes the crystal into another form, with space group P-1 and 8.76 Å³ per atom, which is 27 meV per atom lower, and which the energy above the hull doesn't count.", "Where a spin is spread over several atoms, as here, the gap in r²SCAN+rVV10 was typically about half of HSE06's in our tests."], "on_the_method": {"known_error": "We have no test on magnets or on bands as narrow as its electrons' and holes', whose masses depend strongly on the functional, and whose real carriers often hop as small polarons."}}, "run_times": {"this_property": ["r²SCAN+rVV10 single point with band energies, 6 runs (100 atoms, 45 k-points, spin-polarised): from 35 s (bands at 1 k-point) to 4.0 min (bands at 320 k-points) on 16 vCPUs, summing to 14 min.", "BoltzTraP2, band interpolation and Boltzmann transport (100 atoms, 8 bands, 383 irreducible k-points): 4 s on 4 vCPUs (Intel Xeon).", "Together these used 3.7 vCPU-hours."]}}